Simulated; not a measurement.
{"formula": "Ra2LuReO6", "space_group": "Fm-3m", "property": "magnetic ground state among collinear orders", "method": {"name": "r²SCAN", "program": "dft", "known_error": "On oxides and halides that come out as metals without a U in our tests, it told rightly whether a magnet has a net moment or is an antiferromagnet in 25 of 44, and gave moments to 32 of 38 that have no magnetic order."}, "notes": ["The moments are spins alone, and a site's is that within a sphere whose radius is about 0.4 of its atom's shortest bond. That holds only a third to three quarters of a 4d or 5d ion's spin.", "The values with spin–orbit coupling rest on a further run, with no atom moved and the spins started along c. All the others leave it out.", "Nearly all the compounds of Ra from which the hull is built are copies of like elements' compounds, so a missing competing phase is likelier than usual.", "Without a U, r²SCAN can turn an insulating oxide or halide with moments into a metal.", "The magnetic orders were compared without spin–orbit coupling, which is strong on Re, and can change which is lowest.", "r²SCAN can give a metal moments that are too large, or that the real one lacks, and can choose the wrong order."], "caution": "Some of these results are doubtful; see the notes after them.", "structure": {"cell": {"a": 8.401}, "sites": [["Ra", "8c", 0.25, 0.25, 0.25], ["Lu", "4a", 0, 0, 0], ["Re", "4b", 0.5, 0.5, 0.5], ["O", "24e", 0.2639, 0, 0]], "relaxed_in": "r²SCAN", "starting_structure": "a guess, made by putting other elements into another crystal's structure, with its cell estimated from like compounds, by learned potentials and a fit to DFT's volumes"}, "values": {"magnetic_order": "antiferromagnetic", "kind_of_order_is_decided_in_this_method": false, "net_moment_μB_per_formula_unit": 0.0, "site_moments_μB": {"Re": [0.87, -0.87], "O": [0.04, -0.04]}, "with_spin_orbit": {"sizes_of_spin_moments_μB": {"Re": 0.83}}, "without_it_on_the_same_k_points": {"sizes_of_spin_moments_μB": {"Re": 0.87}}, "list_of_orders": [{"order": "spins opposed in half of the Re–Re pairs at 5.94 Å", "energy_meV_per_magnetic_atom": -3.2}, {"order": "parallel spins", "energy_meV_per_magnetic_atom": 0}, {"order": "spins opposed in 7/12 of the Re–Re pairs at 5.94 Å", "energy_meV_per_magnetic_atom": 13.7}, {"order": "the ground state's order (spins opposed in 2/3 of the Re–Re pairs at 5.94 Å)", "energy_meV_per_magnetic_atom": 26}]}, "ground_state": {"method": "r²SCAN", "program": "dft", "energy_above_hull_meV_per_atom": 0}, "notes_on_the_results": {"notes": ["By their coarse meshes of k-points, the list's energies can be several meV off.", "The magnetic order is undecided, since the lowest states are too close to rank with confidence. One of them has a net moment of 2.0 μB per formula unit, and the values are for another. Spins are opposed in 2/3 of the Re–Re pairs at 5.94 Å and in none at 8.40 Å. The spins form alternating (100) layers, 4.2 Å apart.", "This is the lowest state found from nine collinear starts. The list's distances and energies, per Re, are from rougher runs with fewer k-points, on the structure relaxed from parallel spins. With the two compared states relaxed and with the full k-points, this state lies 2.8 meV per Re below parallel spins. The order that is lowest in the list has no final run to set against this one, so the pattern of the opposed spins is in doubt. The list leaves out the state without moments, which lies at +342.", "The Re ions lie on a symmetry axis and, by a rough count from the net moment, may have their d level partly filled. Uniform strains that split it led to no clearly lower state, but no run started from a Jahn–Teller distortion that alternates from ion to ion. So r²SCAN could have missed a gap that needs such a distortion, or an order of the orbitals or charges.", "In its magnetic order, a distortion strains the crystal by up to 0.8% and shifts atoms by up to 0.02 Å, which is averaged out in the structure that is given. Before that averaging, Re has 6 O (4 at 1.96 and 2 at 2.02 Å).", "Spin–orbit coupling takes the ground state's density of states at the Fermi level from 0.43 to 0.34 per eV per atom."]}}